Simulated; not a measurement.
{"subject": "Diffusion of F as an interstitial along the Σ11 (113)[1-10] symmetric tilt boundary of Al3Sc (L12)", "series": ["Interstitials diffusing along the Σ11 (113)[1-10] symmetric tilt boundary of Al3Sc (L12), in which the moving element changes", "Diffusion of F as an interstitial along grain boundaries of Al3Sc (L12), in which the boundary changes"], "method": "Plane-wave PAW r²SCAN, at a cutoff of 570 eV, with no spin–orbit coupling, zero-point energy, tunnelling or entropy. The periodic cell has 176 sites and one defect, 10.0 Å from its images. Its size is fixed, as are the atoms at its second boundary, 13.8 Å away. The perfect crystal's cell has 108 sites, and meshes that are about as dense. A learned potential proposed the defect's forms and the hops between them, some of several atoms at once, within about 4.5 Å of the boundary. An optimiser of ours then relaxed on r²SCAN's forces the forms that might be lowest, and the forms and saddles of the lowest routes, aiming at 0.03 eV/Å, on 4 k-points and with a Gaussian smearing of 0.25 eV. Those runs had no spin. Hops in which atoms pass from site to site in a ring round the cell, or that take an antisite about half its width from the rest of the defect, were left out. Each relaxed hop was traced from end to end, in steps that move no atom by more than about 1 Å, so a short one may have no points but its ends and its top. No frequencies were calculated. Each energy is a single point on 18 k-points, with a search for lower electronic states, extrapolated from a smearing of 0.15 eV. There the program solves a few k-points and interpolates to the rest, and the search's trials take a coarser mesh. The other methods are such single points on r²SCAN's deciding structures, on 18 k-points, scaled to their own volume of Al3Sc: PBEsol (510 eV, lengths × 0.9961) and RPBE (510 eV, lengths × 1.0128). Lengths, charges and moments are r²SCAN's. A route is a chain of hops that carries F on without end, at least partly along the named direction, and its migration barrier is its highest point over that defect's lowest form. Each migration barrier counts from the lowest state in its own cell, so where the boundary binds the mover it can have a higher one than the crystal and still carry more.", "known_errors": "In random cases without a gap, a second search, twice as hard and on another potential, changed the easiest direction's value by 0.03 eV on average (2% of the mean value), and by over 0.1 eV in 4 of 32, and the other direction's by 0.02 eV on average (1% of the mean value), and by over 0.1 eV in 3 of 32. In tests, mostly of metals' grain boundaries, a new search in a cell of about twice the area changed the easiest direction's value by 0.15 eV on average (8% of the mean value), and by over 0.1 eV in 7 of 12, and the other direction's by 0.13 eV on average (6% of the mean value), and by over 0.1 eV in 3 of 11. One ordered boundary or interface at 0 K isn't a real one, which is more disordered and has many routes.", "lab_check": "Too few measurements could be compared to pass or fail our migration barriers in conducting compounds. The mean error of r²SCAN was 1.56 eV for 3 loosely measured activation energies of guests in films of TiN (205% of their size, with all of ours too high). Such measurements disagree widely, and a film may have open gaps between its grains.", "clean_boundary": {"method": "r²SCAN", "crystal": "L12", "sigma": 11, "disorientation_deg": 50.48, "energy_J_m2": 0.538, "excess_volume_A": 0.29, "work_of_separation_J_m2": 2.57, "roomiest_hole_radius_A": 2.23, "roomiest_hole_radius_in_the_bulk_A": 2.04, "repeat_in_coincidence_cells": 1, "found_by": "A search of 1,468 trials on interatomic potentials, ranked by the learned PET-MAD, varied the grains' slide, the boundary's number of atoms and its repeat, at the crystal's composition. r²SCAN relaxed the lowest candidates, and this is the lowest of those that ended soundly, or the simplest that ties with it."}, "in_the_perfect_crystal": [{"defect": "F as an interstitial", "searched": {"PET-MAD": {"starts": 25, "forms": 2, "paths": 23}, "r²SCAN": {"forms": 2, "paths": 3}}, "forms": [{"form": "A", "F": {"neighbours_A": {"Al": [1.94, 1.94, 1.94], "Sc": [2.19]}, "next_atom_beyond_those_A": 3.14, "Voronoi_volume_A3": 11.8, "Bader_charge_e": -1.12}, "over_the_lowest_form_eV": {"r²SCAN": 0.0}}, {"form": "B", "F": {"neighbours_A": {"Al": [1.82, 1.83]}, "next_atom_beyond_those_A": 2.37, "Voronoi_volume_A3": 11.6, "Bader_charge_e": -1.1}, "over_the_lowest_form_eV": {"r²SCAN": 0.11}}], "main_hops": [{"hop": 1, "between_forms": ["B", "A"], "atoms_that_move_A": [["F", 1.01]], "F_at_the_top": {"neighbours_A": {"Al": [1.83, 1.83]}, "next_atom_beyond_those_A": 2.23, "Voronoi_volume_A3": 11.8, "Bader_charge_e": -1.1}, "top_over_its_two_ends_eV": {"r²SCAN": [0.04, 0.15]}, "top_over_the_lowest_form_eV": {"r²SCAN": 0.15}}, {"hop": 2, "between_forms": ["B", "B"], "atoms_that_move_A": [["F", 1.6]], "F_at_the_top": {"neighbours_A": {"Al": [1.78]}, "next_atom_beyond_those_A": 2.24, "Voronoi_volume_A3": 11.3, "Bader_charge_e": -1.09}, "top_over_its_two_ends_eV": {"r²SCAN": [0.48, 0.48]}, "top_over_the_lowest_form_eV": {"r²SCAN": 0.59}}], "lowest_route_in_any_direction": {"hops_in_a_repeat": 5, "repeat_A": 4.09, "highest_hop": 2, "migration_barrier_eV": {"r²SCAN": 0.59, "PBEsol": 0.5, "RPBE": 0.5}}}], "at_the_boundary": [{"defect": "F as an interstitial", "searched": {"PET-MAD": {"starts": 146, "forms": 57, "paths": 647}, "r²SCAN": {"forms": 10, "paths": 13, "further_tops_looked_at": 27}}, "forms": [{"form": "A", "F": {"height_A": 0.0, "neighbours_A": {"Al": [1.8], "Sc": [2.05, 2.05]}, "next_atom_beyond_those_A": 3.12, "Voronoi_volume_A3": 13.9, "Bader_charge_e": -0.98}, "over_the_lowest_form_eV": {"r²SCAN": 0.0}}, {"form": "B", "F": {"height_A": 0.0, "neighbours_A": {"Al": [1.99, 1.99], "Sc": [2.19, 2.19]}, "next_atom_beyond_those_A": 2.95, "Voronoi_volume_A3": 12.8, "Bader_charge_e": -1.05}, "over_the_lowest_form_eV": {"r²SCAN": 0.15}}, {"form": "C", "F": {"height_A": 0.01, "neighbours_A": {"Al": [1.9, 2.48, 2.5], "Sc": [2.08, 2.08]}, "next_atom_beyond_those_A": 3.17, "Voronoi_volume_A3": 12.6, "Bader_charge_e": -1.01}, "over_the_lowest_form_eV": {"r²SCAN": 0.56}}, {"form": "D", "F": {"height_A": 0.0, "neighbours_A": {"Al": [1.89, 2.5, 2.51], "Sc": [2.07, 2.08]}, "next_atom_beyond_those_A": 3.15, "Voronoi_volume_A3": 12.6, "Bader_charge_e": -1.01}, "over_the_lowest_form_eV": {"r²SCAN": 0.56}}, {"form": "E", "F": {"height_A": 0.0, "neighbours_A": {"Al": [1.9, 1.91, 1.91]}, "next_atom_beyond_those_A": 3.09, "Voronoi_volume_A3": 13.2, "Bader_charge_e": -1.12}, "over_the_lowest_form_eV": {"r²SCAN": 0.6}}, {"form": "F", "F": {"height_A": 0.0, "neighbours_A": {"Al": [1.89, 1.91, 1.91]}, "next_atom_beyond_those_A": 3.09, "Voronoi_volume_A3": 13.2, "Bader_charge_e": -1.12}, "over_the_lowest_form_eV": {"r²SCAN": 0.61}}, {"form": "G", "F": {"height_A": 1.1, "neighbours_A": {"Al": [1.92, 1.96, 2.05], "Sc": [2.24]}, "next_atom_beyond_those_A": 3.11, "Voronoi_volume_A3": 12.2, "Bader_charge_e": -1.12}, "over_the_lowest_form_eV": {"r²SCAN": 1.09}}, {"form": "H", "F": {"height_A": 0.35, "neighbours_A": {"Al": [1.92, 1.98, 2.42, 2.48], "Sc": [2.26]}, "next_atom_beyond_those_A": 3.18, "Voronoi_volume_A3": 12.3, "Bader_charge_e": -1.1}, "over_the_lowest_form_eV": {"r²SCAN": 1.1}}], "main_hops": [{"hop": 1, "between_forms": ["B", "C"], "atoms_that_move_A": [["F", 1.45]], "F_at_the_top": {"height_A": 0.0, "neighbours_A": {"Al": [1.87], "Sc": [2.06, 2.07]}, "next_atom_beyond_those_A": 2.6, "Voronoi_volume_A3": 12.8}, "top_over_its_two_ends_eV": {"r²SCAN": [0.41, 0.0]}, "top_over_the_lowest_form_eV": {"r²SCAN": 0.56}}, {"hop": 2, "between_forms": ["D", "B"], "atoms_that_move_A": [["F", 1.43]], "F_at_the_top": {"height_A": 0.0, "neighbours_A": {"Al": [1.89, 2.5, 2.51], "Sc": [2.07, 2.08]}, "next_atom_beyond_those_A": 3.15, "Voronoi_volume_A3": 12.6, "Bader_charge_e": -1.01}, "top": "Its higher end, as no barrier was found between the two.", "top_over_its_two_ends_eV": {"r²SCAN": [0.0, 0.41]}, "top_over_the_lowest_form_eV": {"r²SCAN": 0.56}}, {"hop": 3, "between_forms": ["C", "D"], "atoms_that_move_A": [["F", 3.51]], "F_at_the_top": {"height_A": 0.0, "neighbours_A": {"Al": [1.81, 1.81], "Sc": [2.12]}, "next_atom_beyond_those_A": 3.14, "Voronoi_volume_A3": 13.9, "Bader_charge_e": -1.07}, "top_over_its_two_ends_eV": {"r²SCAN": [0.38, 0.38]}, "top_over_the_lowest_form_eV": {"r²SCAN": 0.94}}, {"hop": 4, "between_forms": ["H", "E"], "atoms_that_move_A": [["F", 1.65]], "F_at_the_top": {"height_A": 0.3, "neighbours_A": {"Al": [1.91, 2.04, 2.33, 2.5], "Sc": [2.27]}, "next_atom_beyond_those_A": 3.15, "Voronoi_volume_A3": 12.3, "Bader_charge_e": -1.11}, "top_over_its_two_ends_eV": {"r²SCAN": [0.0, 0.5]}, "top_over_the_lowest_form_eV": {"r²SCAN": 1.1}}, {"hop": 5, "between_forms": ["G", "A"], "atoms_that_move_A": [["F", 2.44]], "F_at_the_top": {"height_A": 1.08, "neighbours_A": {"Al": [1.88, 1.9, 2.32], "Sc": [2.21]}, "next_atom_beyond_those_A": 3.08, "Voronoi_volume_A3": 12.5, "Bader_charge_e": -1.1}, "top_over_its_two_ends_eV": {"r²SCAN": [0.02, 1.11]}, "top_over_the_lowest_form_eV": {"r²SCAN": 1.11}}, {"hop": 6, "between_forms": ["G", "F"], "atoms_that_move_A": [["F", 3.05]], "F_at_the_top": {"height_A": 0.58, "neighbours_A": {"Al": [1.85, 1.86]}, "next_atom_beyond_those_A": 2.23, "Voronoi_volume_A3": 12.2, "Bader_charge_e": -1.1}, "top_over_its_two_ends_eV": {"r²SCAN": [0.14, 0.62]}, "top_over_the_lowest_form_eV": {"r²SCAN": 1.23}}, {"hop": 7, "between_forms": ["B", "E"], "atoms_that_move_A": [["F", 2.52]], "F_at_the_top": {"height_A": 1.21, "neighbours_A": {"Al": [1.84, 1.86]}, "next_atom_beyond_those_A": 2.24, "Voronoi_volume_A3": 12.5, "Bader_charge_e": -1.1, "moment_muB": 0.01}, "top_over_its_two_ends_eV": {"r²SCAN": [1.17, 0.72]}, "top_over_the_lowest_form_eV": {"r²SCAN": 1.32}}], "lowest_route_along_[1-10]": {"hops_in_a_repeat": 3, "repeat_A": {"[1-10]": 5.78, "[33-2]": 0.0}, "highest_hop": 3, "migration_barrier_eV": {"r²SCAN": 0.94, "PBEsol": 0.85, "RPBE": 0.81}}, "lowest_route_along_[33-2]": {"hops_in_a_repeat": 6, "repeat_A": {"[1-10]": 2.89, "[33-2]": 9.58}, "highest_hop": 7, "migration_barrier_eV": {"r²SCAN": 1.32, "PBEsol": 1.19, "RPBE": 1.19}}}], "result": {"in the perfect crystal": {"migration_barrier_eV": {"r²SCAN": 0.59, "PBEsol": 0.5, "RPBE": 0.5}}, "along [1-10]": {"migration_barrier_eV": {"r²SCAN": 0.94, "PBEsol": 0.85, "RPBE": 0.81}}, "along [33-2]": {"migration_barrier_eV": {"r²SCAN": 1.32, "PBEsol": 1.19, "RPBE": 1.19}}, "segregation_energy_eV_negative_if_bound": {"r²SCAN": -1.32, "PBEsol": -1.15, "RPBE": -1.17}, "easiest_top_over_the_lowest_state_in_the_perfect_crystal_eV": {"r²SCAN": -0.38, "PBEsol": -0.31, "RPBE": -0.35}, "easiest_direction_less_the_perfect_crystal_eV": {"r²SCAN": 0.35, "PBEsol": 0.34, "RPBE": 0.32}, "agreement": "The methods agree on the sign. In r²SCAN, PBEsol and RPBE the migration barrier is higher along the boundary. They span 0.03 eV, or 9% of the largest.", "with_the_segregation_energy_counted": {"about": "That difference plus the segregation energy is the change in the activation energy of the flux that this defect carries, while it's dilute and in equilibrium with the perfect crystal. A strongly bound one soon fills its sites, and then gains less. Another defect may carry more.", "easiest_direction_less_the_perfect_crystal_eV": {"r²SCAN": -0.97, "PBEsol": -0.81, "RPBE": -0.85}, "agreement": "The methods agree on the sign. In r²SCAN, PBEsol and RPBE that flux has a lower activation energy along the boundary. They span 0.16 eV, or 16% of the largest."}, "log10_rates": {"about": "The common logarithm of (kT/h) exp(−E/kT), per second, with that migration barrier as E. The prefactor is assumed, and entropies and correlation are left out, so it may be off by a few powers of ten. It's for a defect that is already there.", "at_100_C": {"easiest direction": {"r²SCAN": 0.2, "PBEsol": 1.4, "RPBE": 2.0, "spread": 1.8}, "perfect crystal": {"r²SCAN": 4.9, "PBEsol": 6.1, "RPBE": 6.1, "spread": 1.2}}, "at_400_C": {"easiest direction": {"r²SCAN": 6.1, "PBEsol": 6.8, "RPBE": 7.1, "spread": 1.0}, "perfect crystal": {"r²SCAN": 8.7, "PBEsol": 9.4, "RPBE": 9.4, "spread": 0.7}}}}, "structures": {"of": "F as an interstitial, at the boundary, relaxed in r²SCAN", "cell_A": [[11.5587, 0.0, 0.0], [-2.8897, 9.584, 0.0], [0.0, 0.0, 27.6791]], "boundary_at_z_A": 13.84, "symbols": "Al Al Sc Al Al Al Al Sc Sc Al Al Al Al Al Sc Al Al Al Al Sc Sc Al Al Al Al Al Al Sc Al Sc Al Al Sc Al Al Al Al Al Sc Al Al Sc Al Al Al Al Al Sc Al Al Sc Al Sc Al Al Al Sc Al Al Al Al Al Sc Al Al Al Al Sc Al Al Al Sc Al Sc Al Al Sc Al Al Al Al Al Sc Al Al Sc Al Al Al Al Al Sc Al Al Sc Al Sc Al Al Al Al Al Al Sc Al Sc Al Al Sc Al Al Al Al Al Sc Al Al Sc Al Al Al Al Al Sc Al Al Sc Al Sc Al Al Al Sc Al Al Al Al Al Sc Al Al Al Al Sc Al Al Al Sc Al Sc Al Al Sc Al Al Al Al Al Sc Al Al Sc Al Al Al Al Al Sc Al Al Sc Al Sc Al Al Al F", "lowest_form_A": [[8.64, 9.56, 0.0], [4.34, 4.7, 0.0], [7.22, 4.83, 0.0], [5.81, 9.56, 0.0], [2.9, 2.57, 1.35], [5.77, 2.57, 1.35], [7.22, 7.4, 1.39], [4.34, 7.4, 1.47], [4.34, 7.4, 26.21], [7.22, 7.4, 26.29], [5.77, 2.57, 26.32], [2.9, 2.57, 26.32], [14.42, 9.56, 0.0], [10.11, 4.7, 0.0], [13.0, 4.83, 0.0], [11.59, 9.56, 0.0], [8.68, 2.57, 1.35], [11.55, 2.57, 1.35], [13.0, 7.4, 1.39], [10.11, 7.4, 1.47], [10.11, 7.4, 26.21], [13.0, 7.4, 26.29], [11.55, 2.57, 26.32], [8.68, 2.57, 26.32], [5.79, 5.19, 2.55], [2.88, 5.19, 2.55], [1.44, 0.47, 2.55], [4.33, 0.41, 2.61], [4.34, 3.05, 3.8], [1.44, 3.05, 3.83], [5.78, 7.84, 3.84], [2.89, 7.84, 3.84], [4.34, 5.66, 5.03], [7.22, 5.67, 5.04], [5.78, 0.88, 5.05], [2.89, 0.88, 5.05], [2.89, 3.5, 6.29], [5.78, 3.5, 6.29], [7.22, 8.28, 6.29], [4.34, 8.27, 6.3], [4.34, 1.31, 7.5], [1.44, 1.31, 7.51], [5.78, 6.1, 7.52], [2.89, 6.1, 7.52], [2.89, 8.71, 8.74], [5.78, 8.72, 8.76], [1.44, 3.92, 8.77], [4.34, 3.93, 8.78], [5.8, 1.74, 9.93], [2.87, 1.74, 9.93], [7.23, 6.55, 9.99], [4.34, 6.54, 10.01], [4.33, 9.19, 11.21], [7.23, 9.15, 11.26], [5.79, 4.41, 11.26], [2.88, 4.4, 11.26], [4.33, 2.07, 12.27], [1.44, 2.21, 12.45], [2.88, 7.03, 12.46], [5.79, 7.05, 12.46], [0.03, 0.04, 13.84], [4.34, 5.19, 13.83], [1.39, 4.8, 13.84], [2.85, 0.01, 13.84], [5.79, 7.05, 15.21], [2.88, 7.03, 15.22], [1.43, 2.2, 15.23], [4.33, 2.07, 15.41], [2.87, 4.4, 16.42], [5.79, 4.41, 16.41], [7.22, 9.14, 16.41], [4.33, 9.19, 16.46], [4.34, 6.54, 17.67], [7.23, 6.55, 17.69], [2.87, 1.73, 17.75], [5.8, 1.74, 17.75], [4.33, 3.92, 18.9], [1.44, 3.92, 18.91], [2.89, 8.71, 18.93], [5.78, 8.72, 18.92], [5.78, 6.1, 20.16], [2.89, 6.1, 20.16], [1.44, 1.31, 20.17], [4.33, 1.31, 20.18], [4.33, 8.27, 21.38], [7.22, 8.28, 21.39], [2.89, 3.5, 21.39], [5.78, 3.5, 21.39], [5.78, 0.88, 22.62], [2.89, 0.88, 22.63], [7.22, 5.67, 22.64], [4.33, 5.66, 22.65], [2.89, 7.84, 23.84], [5.78, 7.84, 23.83], [1.44, 3.05, 23.85], [4.33, 3.05, 23.88], [4.34, 0.41, 25.07], [1.44, 0.47, 25.13], [2.88, 5.19, 25.13], [5.79, 5.19, 25.13], [11.57, 5.19, 2.55], [8.66, 5.19, 2.55], [7.22, 0.47, 2.55], [10.11, 0.41, 2.61], [10.11, 3.05, 3.8], [7.22, 3.05, 3.83], [11.56, 7.84, 3.84], [8.66, 7.85, 3.84], [10.11, 5.66, 5.03], [13.0, 5.67, 5.04], [11.56, 0.88, 5.05], [8.67, 0.88, 5.06], [8.67, 3.5, 6.29], [11.56, 3.5, 6.29], [13.0, 8.28, 6.29], [10.11, 8.27, 6.3], [10.11, 1.32, 7.51], [7.23, 1.31, 7.51], [11.55, 6.1, 7.51], [8.67, 6.1, 7.52], [8.67, 8.72, 8.76], [11.56, 8.71, 8.74], [7.23, 3.93, 8.77], [10.11, 3.93, 8.78], [11.56, 1.75, 9.97], [8.67, 1.76, 9.97], [13.0, 6.54, 9.97], [10.11, 6.55, 10.01], [10.12, 9.18, 11.21], [13.0, 9.08, 11.22], [11.56, 4.41, 11.27], [8.67, 4.41, 11.27], [10.12, 2.21, 12.36], [7.23, 2.21, 12.45], [8.68, 7.03, 12.48], [11.54, 7.02, 12.47], [5.82, 0.03, 13.84], [10.11, 4.9, 13.84], [7.28, 4.82, 13.84], [8.64, 0.05, 13.84], [11.54, 7.02, 15.2], [8.68, 7.03, 15.2], [7.23, 2.21, 15.23], [10.11, 2.21, 15.32], [8.66, 4.41, 16.41], [11.56, 4.4, 16.41], [13.0, 9.08, 16.46], [10.12, 9.18, 16.46], [10.11, 6.55, 17.67], [13.0, 6.54, 17.7], [8.67, 1.75, 17.7], [11.56, 1.75, 17.7], [10.11, 3.93, 18.9], [7.23, 3.93, 18.9], [8.67, 8.72, 18.92], [11.55, 8.71, 18.93], [11.55, 6.1, 20.16], [8.67, 6.1, 20.16], [7.23, 1.31, 20.17], [10.11, 1.32, 20.17], [10.11, 8.27, 21.38], [13.0, 8.28, 21.39], [8.67, 3.5, 21.39], [11.55, 3.5, 21.39], [11.56, 0.88, 22.62], [8.67, 0.88, 22.62], [13.0, 5.67, 22.64], [10.11, 5.66, 22.65], [8.67, 7.84, 23.83], [11.56, 7.85, 23.84], [7.22, 3.05, 23.85], [10.11, 3.05, 23.88], [10.11, 0.41, 25.07], [7.22, 0.47, 25.13], [8.66, 5.19, 25.13], [11.57, 5.19, 25.13], [4.33, 3.39, 13.84]], "top_of_the_easiest_route_A": [[8.64, 9.56, 0.0], [4.34, 4.7, 0.0], [7.22, 4.83, 0.0], [5.81, 9.56, 0.0], [2.9, 2.57, 1.35], [5.77, 2.57, 1.35], [7.22, 7.4, 1.39], [4.34, 7.4, 1.47], [4.34, 7.4, 26.21], [7.22, 7.4, 26.29], [5.77, 2.57, 26.32], [2.9, 2.57, 26.32], [14.42, 9.56, 0.0], [10.11, 4.7, 0.0], [13.0, 4.83, 0.0], [11.59, 9.56, 0.0], [8.68, 2.57, 1.35], [11.55, 2.57, 1.35], [13.0, 7.4, 1.39], [10.11, 7.4, 1.47], [10.11, 7.4, 26.21], [13.0, 7.4, 26.29], [11.55, 2.57, 26.32], [8.68, 2.57, 26.32], [5.79, 5.19, 2.55], [2.88, 5.19, 2.55], [1.44, 0.47, 2.55], [4.33, 0.41, 2.61], [4.34, 3.05, 3.8], [1.44, 3.05, 3.83], [5.78, 7.84, 3.84], [2.89, 7.84, 3.84], [4.34, 5.66, 5.03], [7.22, 5.67, 5.04], [5.78, 0.88, 5.05], [2.88, 0.88, 5.05], [2.89, 3.5, 6.29], [5.78, 3.5, 6.29], [7.22, 8.28, 6.29], [4.34, 8.27, 6.3], [4.33, 1.32, 7.49], [1.45, 1.31, 7.51], [5.78, 6.1, 7.52], [2.89, 6.1, 7.52], [2.89, 8.71, 8.75], [5.78, 8.71, 8.74], [1.44, 3.93, 8.77], [4.33, 3.93, 8.78], [5.74, 1.72, 9.92], [2.88, 1.75, 9.96], [7.22, 6.55, 9.99], [4.33, 6.54, 10.01], [4.33, 9.17, 11.2], [7.23, 9.12, 11.24], [5.77, 4.41, 11.27], [2.88, 4.4, 11.27], [4.29, 2.17, 12.33], [1.45, 2.19, 12.44], [2.89, 7.02, 12.48], [5.76, 7.06, 12.48], [0.05, 0.03, 13.84], [4.34, 4.87, 13.84], [1.45, 4.76, 13.84], [2.85, 0.01, 13.84], [5.76, 7.06, 15.2], [2.89, 7.02, 15.2], [1.44, 2.19, 15.23], [4.28, 2.17, 15.35], [2.88, 4.4, 16.41], [5.77, 4.41, 16.4], [7.23, 9.12, 16.43], [4.33, 9.17, 16.48], [4.33, 6.54, 17.67], [7.22, 6.55, 17.68], [2.88, 1.75, 17.72], [5.73, 1.72, 17.76], [4.33, 3.93, 18.9], [1.44, 3.93, 18.91], [2.88, 8.7, 18.93], [5.78, 8.71, 18.93], [5.78, 6.1, 20.16], [2.89, 6.1, 20.16], [1.44, 1.31, 20.16], [4.33, 1.32, 20.19], [4.33, 8.27, 21.38], [7.22, 8.28, 21.39], [2.89, 3.5, 21.39], [5.78, 3.5, 21.39], [5.78, 0.88, 22.62], [2.88, 0.88, 22.63], [7.22, 5.67, 22.64], [4.33, 5.66, 22.65], [2.89, 7.84, 23.84], [5.78, 7.84, 23.83], [1.44, 3.05, 23.85], [4.33, 3.05, 23.88], [4.34, 0.41, 25.07], [1.44, 0.47, 25.13], [2.88, 5.19, 25.13], [5.79, 5.19, 25.13], [11.57, 5.19, 2.55], [8.66, 5.19, 2.55], [7.22, 0.47, 2.55], [10.11, 0.41, 2.61], [10.12, 3.05, 3.8], [7.22, 3.05, 3.83], [11.56, 7.84, 3.84], [8.67, 7.84, 3.84], [10.12, 5.66, 5.03], [13.0, 5.67, 5.04], [11.56, 0.88, 5.05], [8.67, 0.88, 5.06], [8.67, 3.5, 6.29], [11.56, 3.5, 6.29], [13.0, 8.28, 6.29], [10.11, 8.27, 6.3], [10.12, 1.32, 7.5], [7.22, 1.31, 7.51], [11.56, 6.1, 7.52], [8.67, 6.1, 7.52], [8.67, 8.72, 8.75], [11.56, 8.72, 8.75], [7.22, 3.92, 8.78], [10.12, 3.93, 8.78], [11.57, 1.75, 9.96], [8.71, 1.72, 9.92], [13.0, 6.54, 9.99], [10.12, 6.55, 10.01], [10.12, 9.18, 11.21], [13.0, 9.11, 11.26], [11.57, 4.4, 11.27], [8.68, 4.41, 11.27], [10.16, 2.17, 12.33], [7.22, 2.18, 12.16], [8.7, 7.05, 12.48], [11.55, 7.01, 12.48], [5.78, 0.04, 13.84], [10.11, 4.86, 13.84], [7.22, 4.98, 13.84], [8.66, 0.06, 13.84], [11.54, 7.01, 15.2], [8.7, 7.05, 15.2], [7.21, 2.18, 15.52], [10.15, 2.17, 15.35], [8.68, 4.41, 16.41], [11.57, 4.4, 16.4], [12.99, 9.1, 16.41], [10.11, 9.18, 16.47], [10.12, 6.55, 17.67], [13.0, 6.54, 17.69], [8.71, 1.72, 17.76], [11.56, 1.75, 17.72], [10.12, 3.93, 18.9], [7.22, 3.92, 18.89], [8.66, 8.72, 18.93], [11.56, 8.71, 18.92], [11.56, 6.1, 20.16], [8.67, 6.1, 20.16], [7.22, 1.31, 20.17], [10.12, 1.32, 20.18], [10.11, 8.27, 21.38], [13.0, 8.28, 21.39], [8.67, 3.5, 21.39], [11.56, 3.5, 21.39], [11.56, 0.88, 22.62], [8.67, 0.88, 22.62], [13.0, 5.67, 22.64], [10.11, 5.66, 22.65], [8.67, 7.84, 23.83], [11.56, 7.84, 23.83], [7.22, 3.05, 23.85], [10.11, 3.05, 23.88], [10.11, 0.41, 25.07], [7.22, 0.47, 25.13], [8.66, 5.19, 25.13], [11.57, 5.19, 25.13], [7.25, 2.86, 13.84]]}, "run_times": ["search for forms and paths on the learned potential PET-MAD (177 atoms): 5,151 s on 16 vCPUs (AMD EPYC).", "r²SCAN relaxations of forms, paths and saddles in the DFT code, 13 runs (177 atoms): 12 to 133 s each on one H100.", "force constants on the learned potential PET-MAD, from which DFT's optimiser starts, 9 runs (177 atoms): 67 to 399 s each on 8 vCPUs (AMD EPYC, Intel Xeon).", "search for forms and paths on the learned potential PET-MAD, 14 runs (109 to 177 atoms): 3 to 2,293 s each on 8 vCPUs (AMD EPYC, Intel Xeon).", "r²SCAN single point, with a search for lower electronic states, in the DFT code, 15 runs (176 to 177 atoms): 59 to 120 s each on one H100.", "PBEsol stresses of the perfect crystal, for its lattice, in the DFT code (4 atoms): 5 s on 16 vCPUs (AMD EPYC).", "PBEsol single point, with a search for lower electronic states, in the DFT code, 4 runs (176 to 177 atoms): 25 to 27 s each on one H100.", "RPBE stresses of the perfect crystal, for its lattice, in the DFT code (4 atoms): 5 s on 16 vCPUs (AMD EPYC).", "RPBE single point, with a search for lower electronic states, in the DFT code, 4 runs (176 to 177 atoms): 27 to 32 s each on one H100.", "r²SCAN relaxations of forms, paths and saddles in the DFT code, 5 runs (109 atoms): 176 to 676 s each on 8 vCPUs (AMD EPYC, Intel Xeon).", "r²SCAN single point, with a search for lower electronic states, in the DFT code, 5 runs (108 to 109 atoms): 357 to 1,003 s each on 8 vCPUs (AMD EPYC, AMD EPYC 9755, Intel Xeon).", "PBEsol single point, with a search for lower electronic states, in the DFT code, 3 runs (108 to 109 atoms): 107 to 244 s each on 8 vCPUs (AMD EPYC, Intel Xeon).", "RPBE single point, with a search for lower electronic states, in the DFT code, 3 runs (108 to 109 atoms): 138 to 372 s each on 8 vCPUs (AMD EPYC, Intel Xeon)."]}